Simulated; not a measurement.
{"reaction": "MoOCl4 + SiF(OH)(OSiH3)2 → Mo(OSiF(OSiH3)2)(OH)Cl4", "site": "SiF(OH)(OSiH3)2 stands for a silanol beside a fluoride. The surface is silica.", "what": "Addition across Mo=O. It breaks H–O, and makes Mo–O and H–O.", "about": "In area-selective deposition, unwanted growth often starts at a few sites or flaws of the surface that should stay bare. This is one first reaction at such a site, of a precursor, a fragment of one, an inhibitor, a co-reactant or a by-product. The second reactant is a small molecule that stands for one site of a surface, and its other groups only cap the bonds that would go on into the solid. It's free in the gas, so it lacks the solid's stiffness, crowding and neighbouring sites, and a cap that bends round and binds can set a value or a trend. Each molecule is taken as a monomer, though some dimerise, as many of Al's do. The entropies and rates are those of two free molecules, so they don't give a chance of sticking to a surface. The reaction was listed by rule, so the same pair may react faster in another way, and its molecules may never have been made. A complex may be held by a cap, and needn't be the lowest. Formulas show which atoms were joined at the start, and no multiple bonds.", "method": {"program": "PySCF 2.15.1, in Gaussian basis sets with density fitting. Elements beyond Kr have scalar-relativistic core potentials, and lighter ones no relativity.", "search": "The learned potential OrbMol-v2 searched each molecule's shapes, conformers and spins. It sought the path from random guesses with the bonds half made, and by drawing the free molecules together, and followed each saddle down on both sides. Isomers of one complex are taken to interconvert freely.", "structures": "The lowest few forms of each molecule and the lowest path's saddles were relaxed in ωB97X-D3(BJ), in def2-TZVP with def2-SVP on C and H. So were that path's intermediates, and the reactants' complex and the deepest one where the potential binds them by over 34 kJ/mol, in one whole spin. That functional also gave the harmonic vibrations (by finite differences), the dipoles, the Mayer bond orders and the Hirshfeld charges, whose free atoms are spherical, spin-restricted Hartree–Fock ones. A structure that is marked as repeated is ωB97X-V's instead, as are its vibrations.", "energies": "Single points on those structures in def2-TZVPD, with no counterpoise correction. ωB97M-V is the main method, and each molecule has the spin that is lowest in it. Open shells are unrestricted, and so is a singlet saddle, pair's complex or molecule with a partly filled d shell, where ωB97X-D3(BJ) finds that lower. Those states were tested for stability only in that functional, from which the others start. The d⁰ molecules of Cr, Ru and Os were tested too, unless a doubt says otherwise, but are taken as open shells only where all four functionals prefer that by 8 kJ/mol or more, since exact exchange favours it. Other singlet molecules are restricted and untested. r²SCAN has no exact exchange, and usually puts barriers too low. Spin–orbit coupling is left out, but for the levels of free O, OH and halogen atoms, which are from separate first-order PBE0 runs in our DFT code.", "thermal_terms": "Ideal gases at 1 bar, of rigid rotors with unscaled harmonic vibrations, each in one conformer. The entropy of modes under about 100 cm⁻¹ is damped by Grimme's formula. All the methods share these terms.", "rates": "Transition-state theory from the free reactants over each saddle, with Eckart's tunnelling. That is in series with their meeting, as hard spheres 5 Å across, and with the products' parting, by detailed balance with such a meeting (or for a single product, with its falling apart at kT/h). They're forward rates, in the limit of high pressure, with any complex in a steady state. An error of 10 kJ/mol changes one eightfold at 300 °C. The shared entropies' error can be tenfold too, and isn't in the spread."}, "known_errors": ["Against measurements on small molecules, ωB97M-V missed three of our five marks. Its reaction enthalpies are off by 7 kJ/mol on average (8%) in 27 cases with no transition metal, which passed, and by 20 (24%) in 14 with one, which missed. Its 16 rates of abstraction are off threefold on average, which passed. Its 12 other rates are off twentyfold, and their changes between like cases by 106%, which missed. The worst are its only two of transition metals: Ti(NMe2)4 with NH3 is ten million times too slow, for no known reason, and Fe(CO)4 with H2, which changes spin, 20,000 times too fast. Its 20 activation energies are off by 7 kJ/mol (42%), which missed. In that order CCSD(T), which lacks that Ti case, is off by 6%, 16%, elevenfold, eightfold and 21%. Four more cases have no calculated rate. Nearly all the rates are of silanes and germanes, and none is of Mo, W, Ru, Rh or Ir, nor of an exchange between centres, a silylation, an addition to an oxo or a transfer of O.", "In 47 random cases with a rate, most of them small, a separate search from other random starts gave one over ten times higher in 1 (2%), by 300,000 times, and over ten times lower in 2.", "DFT refines only the potential's lowest saddle for a stage, unless that fails. ", "No site's model was checked against a measurement on a surface. So a small difference between two sites may be chance."], "molecules": {"MoOCl4": {"spin": "singlet", "charges_e": ["Mo +0.82"], "dipole_D": 0.01, "symmetry_number": 4}, "SiF(OH)(OSiH3)2": {"spin": "singlet", "reacting_bonds": ["H–O 0.96 Å, order 0.93"], "dipole_D": 1.27, "symmetry_number": 1}, "Mo(OSiF(OSiH3)2)(OH)Cl4": {"search": "This form is from a further search, which made its ligands change places. It's 11 kJ/mol under the first search's in ωB97M-V, from which the path was sought.", "spin": "singlet", "reacting_bonds": ["Mo–O 1.80 Å, order 1.13", "H–O 0.97 Å, order 0.92"], "charges_e": ["Mo +0.86"], "dipole_D": 2.56, "symmetry_number": 1}}, "the_parted_bond_in_the_product": "H–O 4.12 Å, order 0.00", "reaction_enthalpy_at_298_K_kJ_mol": {"ωB97M-V": 34.4, "PW6B95-D3(BJ)": 14.9, "PBE0-D3(BJ)": 20.2, "r²SCAN-D4": 8.4, "range": "26.0 kJ/mol, 134% of their mean size", "signs": "agree"}, "of_which_zero_point_kJ_mol": 6.2, "reaction_entropy_at_298_K_J_mol_K": -210.8, "ωB97M-V_reaction_free_energy_at_1_bar_kJ_mol": {"100 °C": 113.2, "200 °C": 134.1, "300 °C": 154.8, "400 °C": 175.3}, "paths": [{"whole_spin": "singlet", "tries": 176, "path": "The lowest found. A lower one may exist.", "stages": [{"repeated": "So it was repeated in ωB97X-V, which gave any structure and vibrations here. ", "saddle_between": "the reactants' complex and the product, by descents on the potential, whose saddle is like this one", "imaginary_mode_cm-1": "1149i", "enthalpy_over_the_free_reactants_at_298_K_kJ_mol": {"ωB97M-V": 98.5, "PW6B95-D3(BJ)": 81.7, "PBE0-D3(BJ)": 81.3, "r²SCAN-D4": 67.9, "range": "30.6 kJ/mol, 37% of their mean size", "signs": "agree"}, "of_which_zero_point_kJ_mol": -5.0, "entropy_at_298_K_J_mol_K": -208.6, "parting": ["H–O 1.35 Å, order 0.27"], "forming": ["Mo–O 2.08 Å, order 0.57", "H–O 1.12 Å, order 0.61"], "charge_on_the_first_reactants_atoms_e": 0.13, "structure_Å": "Mo 0.00 0.00 0.00; Cl 0.74 2.05 0.65; Cl 2.01 -0.79 0.81; Cl -0.32 -2.14 -0.72; Cl 0.30 0.62 -2.13; O -1.71 0.34 0.25; O -0.58 -0.47 1.94; H -1.67 0.00 1.31; Si -0.01 -0.86 3.44; F -1.27 -0.76 4.39; O 1.08 0.21 3.94; Si 2.67 0.58 4.13; H 3.05 1.63 3.14; H 2.86 1.10 5.51; H 3.50 -0.63 3.93; O 0.57 -2.35 3.48; Si 0.53 -3.87 2.82; H 1.64 -4.00 1.85; H -0.77 -4.08 2.14; H 0.70 -4.85 3.92"}]}], "rates": {"°C": [100, 200, 300, 400], "log10_rate_constant_cm3_per_molecule_and_s": {"ωB97M-V": [-30.8, -27.9, -26.0, -24.6], "PW6B95-D3(BJ)": [-28.4, -26.0, -24.5, -23.3], "PBE0-D3(BJ)": [-28.4, -26.0, -24.4, -23.3], "r²SCAN-D4": [-26.5, -24.5, -23.2, -22.2], "range": [4.3, 3.4, 2.8, 2.4]}, "ωB97M-V_log10_chance_per_collision": [-21.1, -18.3, -16.4, -15.1], "ωB97M-V_limited_at_300_°C_by": "a saddle", "ωB97M-V_tunnelling_factor_at_the_highest_saddle": [2.6, 1.8, 1.5, 1.3]}, "run_times": ["search over shapes, conformers and spins, with the learned potential OrbMol-v2, 3 runs (6 to 20 atoms): 31 to 178 s each on 4 vCPUs (AMD EPYC).", "ωB97X-D3(BJ) relaxations and vibrations, and single points in four functionals, in PySCF, 2 runs (6 to 14 atoms): 326 to 922 s each on 8 vCPUs (AMD EPYC).", "ωB97X-D3(BJ) relaxations and vibrations, and single points in four functionals, in PySCF, 2 runs (20 atoms): 5,055 to 5,879 s each on 32 vCPUs (AMD EPYC).", "search for a reaction's path, with the learned potential OrbMol-v2, 2 runs (20 atoms): 370 to 540 s each on 16 vCPUs (AMD EPYC, Intel Xeon).", "ωB97X-D3(BJ) saddle search and vibrations, and single points in four functionals, in PySCF (20 atoms): 6,422 s on 32 vCPUs (AMD EPYC).", "ωB97X-V saddle search and vibrations, and single points in four functionals, in PySCF (20 atoms): 5,038 s on 32 vCPUs (Intel Xeon).", "search for forms with the ligands in other places, with the learned potential OrbMol-v2 (20 atoms): 73 s on 4 vCPUs (Intel Xeon)."]}